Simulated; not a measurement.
{"formula": "Hf2Ta3Ir", "space_group": "P6_3/mmc", "property": "orbital make-up of the electronic states", "method": {"name": "r²SCAN, with Löwdin's projections of the states", "program": "our DFT code", "known_error": "In our tests on 61 crystals, our DFT code and VASP agreed within 0.05 eV on a centre and 1 point on a share nine times in ten, but another choice of orbitals often changes a share by 10 to 60% of itself, and typically moves a centre by 0.1 eV, or by 0.3 for an early metal's d and 0.7 for a metal's p."}, "notes": ["Our DFT code projects the states on free atoms' orbitals, made orthogonal by Löwdin's method, and our own script averages over energy, so counts and shares are approximate.", "A shell's centre is the mean energy of the middle 80% of its filled states, over all its element's atoms, and its marks are the means around their 10% and 90% points. Its count includes its share of the bonds, so a formally empty shell has one too.", "Energies are from the Fermi level, and states are counted down to −12 eV, or −17 for Hf 5d and Ta 5d. A shell may have gaps between its marks, so its centre is a mean and needn't be a level. Weight in a distant band can pull a mark far out, and the centre too.", "Densities of states are of both spins, and are converged to about 5%, except beside narrow peaks and in dips. Those at the Fermi level are averaged over about 0.1 eV, so beside a steep edge they take in its tail.", "The rest of the states lies in shells that aren't named, such as most elements' outer s, or in no orbital, as between the atoms. Most metals' empty p shells aren't projected on, so their neighbours' counts and shares take in part of that weight.", "These states are calculated without spin–orbit coupling, which would split Hf 5d, Ir 5d and Ta 5d."], "values": {"filled_shells": {"Hf 5d": {"electrons_per_atom": 2.9, "centre_eV": -1.77, "lower_mark_eV": -4.5, "upper_mark_eV": -0.5}, "Ta 5d": {"electrons_per_atom": 4.1, "centre_eV": -2.16, "lower_mark_eV": -4.7, "upper_mark_eV": -0.6}, "Ir 5d": {"electrons_per_atom": 7.8, "centre_eV": -3.78, "lower_mark_eV": -5.0, "upper_mark_eV": -1.9}}, "states_at_the_fermi_level_per_eV_per_atom": 0.54, "mean_states_per_eV_per_atom_in_ranges_from_the_fermi_level": {"−1.5 to 0 eV": 1.07, "−0.3 to 0 eV": 0.46, "0 to 0.3 eV": 0.67, "0 to 1.5 eV": 0.79}, "shares_at_the_fermi_level_percent": {"Ta 5d": 48, "Hf 5d": 27, "Ir 5d": 14, "the rest": 11}, "states_at_the_fermi_level_per_eV_per_atom_of_its_element": {"Hf 5d": 0.44, "Ta 5d": 0.52, "Ir 5d": 0.45}}, "structure": {"cell": {"a": 5.529, "c": 8.601}, "sites": [["Hf", "4f", "1/3", "2/3", 0.0594], ["Ta", "6h", 0.831, 0.662, 0.25], ["Ir", "2a", 0, 0, 0]], "relaxed_in": "r²SCAN", "starting_structure": "a guess, made by putting other elements into another crystal's structure, and relaxing or resizing it with learned potentials"}, "ground_state": {"method": "r²SCAN", "program": "our DFT code", "energy_above_hull_meV_per_atom": 0, "magnetic_order": "none"}, "notes_on_the_results": {"notes": ["Within 1.5 eV of the Fermi level the density of states, per eV and atom and averaged over about 0.1 eV, is highest (1.69) at −1.00 eV. It stays above half of that from −2.28 to −0.48 eV, which reaches beyond those 1.5 eV. Within 1.5 eV of the Fermi level it is lowest (0.43) at −0.25 eV."]}, "run_times": {"this_property": ["Our DFT code, r²SCAN single point with density of states (12 atoms, 256 k-points, 1,568-point k-mesh for the density of states): 19 s on 16 vCPUs (AMD EPYC)."]}}